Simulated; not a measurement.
{"formula": "CaAgP3O9", "space_group": "P-1", "property": "Bader charges", "method": {"name": "r²SCAN, with Bader's analysis of the density", "program": "our DFT code", "known_error": "In our tests on over 100 crystals, our DFT code's and VASP's mean charges of an element differed by 0.01 e in the median, and by about 0.3 e at most, in perchlorates, where our DFT code's match a calculation with all the electrons."}, "notes": ["Sites are numbered by element in the order of the structure's list, and are given only where an element's atoms differ by 0.05 e or more.", "A Bader charge is not an oxidation state: in a salt it's usually smaller, and in an alloy it also counts how the atoms share the space.", "Our own script averages the atoms' charges, and gives any maximum of the density on a bond between two like atoms of a non-metal or metalloid to those atoms.", "The remaining notes are on the crystal's structure and ground state.", "r²SCAN puts Cu's and Ag's filled d levels too high, so such a compound's gap is typically 0.8 to 1.5 eV too narrow, and can close."], "structure": {"cell": {"a": 6.735, "b": 6.982, "c": 7.732, "alpha": 83.08, "beta": 82.16, "gamma": 83.71}, "sites": [["Ag", "2i", 0.0173, 0.1045, 0.1628], ["Ca", "2i", 0.4929, 0.7713, 0.8655], ["P", "2i", 0.1218, 0.609, 0.2227], ["P", "2i", 0.3223, 0.8277, 0.4448], ["P", "2i", 0.3274, 0.2972, 0.7802], ["O", "2i", 0.1155, 0.3632, 0.7173], ["O", "2i", 0.1776, 0.7566, 0.0712], ["O", "2i", 0.182, 0.4005, 0.2074], ["O", "2i", 0.1953, 0.6648, 0.3975], ["O", "2i", 0.2834, 0.8336, 0.6383], ["O", "2i", 0.2944, 0.009, 0.3242], ["O", "2i", 0.3273, 0.1113, 0.9011], ["O", "2i", 0.4125, 0.4539, 0.8528], ["O", "2i", 0.4483, 0.2641, 0.5917]], "relaxed_in": "r²SCAN", "starting_structure": "a guess, made by putting other elements into another crystal's structure, and relaxing or resizing it with learned potentials"}, "values": {"mean_charges_e": {"Ag": 0.75, "Ca": 1.69, "P": 3.87, "O": -1.56}, "charges_of_unlike_sites_e": {"O1": -1.61, "O2": -1.53, "O3": -1.53, "O4": -1.6, "O5": -1.53, "O6": -1.53, "O7": -1.55, "O8": -1.56, "O9": -1.6}, "mean_basin_volumes_Å3": {"Ag": 19.0, "Ca": 11.7, "P": 2.9, "O": 15.4}}, "ground_state": {"method": "r²SCAN", "program": "our DFT code", "energy_above_hull_meV_per_atom": 0, "magnetic_order": "none"}, "run_times": {"this_property": ["Our DFT code, r²SCAN single point with Bader charges (28 atoms, 120 k-points): 32 s on 16 vCPUs (AMD EPYC)."]}}